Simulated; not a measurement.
{"material": "amorphous As₃₂Ge₁₈Se₅₀", "family": "chalcogenide glasses", "design": {"Ge": 18, "As": 32, "Sb": 0, "Si": 0, "Ga": 0, "chalcogens": {"Se": 100}}, "nominal_atomic_percent": {"As": 32, "Ge": 18, "Se": 50.0}, "method": "One small cell of this glass, which a learned potential quenched from the melt. r²SCAN-D3 in the DFT code relaxed the atoms without spin, in a cell whose volume the potential had set, and HSE06 was run on the result. A gap lies between a cell's highest filled and lowest empty levels at Γ. The gap without tail states leaves about four orbitals per hundred atoms out of each band. The formation energy is from the elements' crystals, with no correction. The quench is many orders of magnitude faster than any real melt's, and the glass has no hydrogen or pores, so a deposited film may be denser or lighter. This composition may crystallise or unmix when it is really melted. In tests r²SCAN-D3 lowered the potential's resting cells by 20 to 75 meV/atom, so the potential's structures are approximate.", "check_against_measurements": "None of these values has been checked against measurements.", "atoms_in_the_cell": {"As": 26, "Ge": 14, "Se": 40}, "shows_crystalline_order": false, "formation_energy_ev_per_atom": -0.073, "r2scan_gap_ev": 0.831, "r2scan_gap_without_tail_states_ev": 1.585, "hse06_gap_ev": 1.226, "hse06_gap_without_tail_states_ev": 2.063, "relaxation": {"converged": true, "steps": 17, "energy_change_ev": -1.976, "largest_force_left_ev_per_angstrom": 0.033}, "structure_from_the_learned_potential": {"cubic_cell_side_angstrom": 13.393, "positions_angstrom": {"As": [[10.474, 7.821, 1.393], [12.835, 2.596, 2.54], [6.767, 9.052, 4.572], [12.014, 6.22, 8.327], [12.753, 5.049, 6.261], [10.443, 4.618, 12.484], [11.71, 1.392, 8.028], [6.729, 9.853, 10.523], [0.579, 7.195, 5.745], [3.262, 11.677, 10.653], [0.204, 0.818, 6.404], [9.827, 2.577, 11.101], [13.365, 8.101, 12.348], [10.256, 7.806, 5.621], [10.991, 1.935, 0.918], [12.209, 8.333, 7.09], [13.338, 11.71, 6.73], [1.648, 5.536, 1.364], [3.737, 5.208, 11.335], [9.213, 4.151, 9.218], [1.544, 8.846, 9.124], [3.541, 2.778, 10.799], [8.413, 4.623, 0.58], [8.599, 10.438, 0.355], [3.873, 7.239, 3.221], [3.331, 9.125, 10.893]], "Ge": [[0.849, 6.453, 9.286], [12.883, 12.641, 1.357], [5.403, 11.663, 0.402], [3.828, 4.935, 0.409], [6.956, 3.781, 10.072], [2.352, 12.855, 12.677], [6.28, 12.564, 3.801], [1.717, 2.847, 9.116], [13.254, 10.11, 3.936], [7.381, 4.464, 6.862], [7.501, 0.789, 6.156], [2.65, 1.953, 12.966], [9.072, 11.709, 8.042], [7.587, 9.762, 6.934]], "Se": [[9.568, 6.009, 10.727], [9.112, 2.86, 2.075], [5.351, 0.904, 5.144], [6.727, 13.253, 1.547], [5.408, 7.142, 5.116], [2.594, 5.19, 3.559], [4.982, 10.615, 4.287], [12.852, 2.59, 9.844], [2.211, 0.984, 7.686], [10.579, 5.43, 5.302], [9.508, 8.48, 12.668], [5.354, 6.377, 1.49], [5.663, 9.925, 8.376], [11.393, 12.59, 8.919], [13.033, 9.512, 10.403], [8.937, 10.661, 10.257], [0.014, 10.384, 1.615], [2.232, 8.71, 12.958], [5.68, 3.174, 8.184], [3.212, 11.866, 1.271], [9.626, 9.827, 2.463], [1.699, 10.819, 5.229], [8.69, 2.748, 5.69], [10.614, 13.118, 1.765], [0.478, 5.851, 11.547], [5.562, 12.132, 11.365], [6.365, 9.531, 0.713], [0.752, 0.606, 2.836], [6.077, 5.716, 11.148], [8.842, 6.31, 2.286], [4.425, 2.699, 0.975], [0.691, 3.389, 0.545], [7.598, 0.217, 8.43], [8.73, 7.721, 7.52], [8.458, 12.45, 4.799], [13.055, 7.738, 3.637], [13.37, 12.935, 12.455], [7.509, 2.145, 11.709], [2.226, 4.939, 8.035], [11.586, 11.348, 5.084]]}}, "structure_relaxed_by_dft": {"cubic_cell_side_angstrom": 13.393, "positions_angstrom": {"As": [[10.454, 7.761, 1.741], [12.937, 2.614, 2.324], [6.323, 8.644, 4.376], [11.954, 5.908, 8.277], [12.989, 5.123, 6.154], [10.245, 4.761, 12.593], [11.794, 1.405, 8.27], [6.663, 9.481, 10.265], [0.299, 7.485, 6.191], [3.272, 11.794, 10.665], [0.242, 1.07, 6.568], [9.699, 2.72, 11.191], [0.075, 7.962, 12.608], [10.012, 7.337, 5.492], [10.959, 2.0, 0.813], [11.544, 8.122, 7.256], [0.212, 11.99, 6.991], [1.586, 5.277, 1.211], [3.87, 5.348, 11.375], [9.395, 4.351, 9.269], [1.301, 8.984, 9.313], [3.767, 2.917, 10.835], [8.221, 4.567, 0.636], [8.691, 10.411, 0.51], [3.323, 7.06, 3.108], [3.244, 9.238, 10.852]], "Ge": [[0.736, 6.543, 9.276], [12.87, 12.652, 1.35], [5.511, 11.563, 0.366], [3.914, 4.915, 0.416], [7.021, 4.07, 9.782], [2.433, 12.844, 12.74], [6.563, 12.632, 3.79], [1.86, 3.017, 9.255], [0.124, 10.362, 4.141], [6.993, 4.453, 5.901], [7.656, 0.883, 6.213], [2.986, 1.906, 12.92], [9.235, 11.583, 7.841], [7.523, 9.126, 6.604]], "Se": [[9.566, 6.241, 10.805], [9.196, 2.897, 2.14], [5.603, 1.079, 4.97], [6.92, 13.143, 1.442], [4.439, 7.421, 5.231], [2.244, 4.917, 3.52], [5.157, 10.801, 4.343], [12.985, 2.702, 9.988], [2.336, 1.268, 7.736], [11.032, 5.29, 4.788], [10.015, 8.66, 12.919], [5.221, 6.335, 1.749], [5.616, 9.311, 8.177], [11.504, 12.582, 9.068], [12.918, 9.433, 10.807], [8.824, 10.255, 10.04], [13.351, 10.431, 1.766], [2.381, 8.588, 12.961], [5.65, 3.723, 7.902], [3.331, 11.774, 1.276], [9.47, 9.756, 2.742], [1.924, 11.381, 5.208], [8.931, 2.86, 6.168], [10.589, 13.136, 1.464], [0.313, 5.839, 11.525], [5.524, 12.161, 11.376], [6.441, 9.397, 0.535], [0.57, 0.616, 2.97], [6.232, 5.906, 11.144], [8.422, 6.513, 2.077], [4.521, 2.688, 1.093], [0.792, 3.174, 0.252], [7.515, 13.28, 8.333], [8.249, 6.638, 7.051], [8.721, 12.661, 4.737], [13.381, 8.019, 3.894], [0.078, 13.038, 12.491], [7.324, 2.304, 11.398], [2.364, 5.151, 8.221], [11.808, 11.259, 5.515]]}}, "run_times": ["a learned potential's quench at 0.5 K/ps in LAMMPS, 4 melts to a run, 4 runs (400 atoms): 5,649 to 5,680 s each on 4 vCPUs (AMD EPYC).", "a learned potential's quench of 6 small cells in LAMMPS (82 atoms): 491 s on 4 vCPUs (AMD EPYC).", "r²SCAN-D3 relaxation, 6 runs (80 to 82 atoms): 139 to 354 s each on 16 vCPUs (AMD EPYC, Intel Xeon).", "r²SCAN-D3 single point, 6 runs (80 to 82 atoms): 11 to 24 s each on 16 vCPUs (AMD EPYC, Intel Xeon).", "HSE06 single point, 6 runs (80 to 82 atoms): 30 to 77 s each on 16 vCPUs (AMD EPYC, Intel Xeon)."]}